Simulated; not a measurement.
{"property": "migration barrier, by several methods", "host": "InP", "host_structure": "zinc-blende", "defect": "interstitial Al", "charge": 1, "unpaired_electrons": 0, "definition": "The highest point of the lowest path that was found on which the guest can travel without end in at least one direction, counted from the defect's lowest form (a form is a relaxed local minimum), at a fixed charge and spin. As for diffusion in equilibrium, the path needn't pass through that form, though a guest that starts there has to get out of it first. The guest may take a host atom's site while that atom stays beside it (within 3.3 Å for the lowest form, unless the path has a lower one, and about 4.7 Å on the way, or 0.3 Å more in the larger cell). It leaves out the energy to form the defect, and any trapping at others. That path is r²SCAN's, for travel in all three dimensions. A rough first look in r²SCAN tried the charges +3 and +1. This one was taken as the lowest of those over part of the gap. It needn't be the stable one at a given Fermi level.", "in_every_method": "The structures are r²SCAN's, in fixed supercells on the host's r²SCAN lattice, and the other methods' values are at those. A method shares the doubts of those that it builds on. There is no zero-point, thermal or spin–orbit term, and the two functionals have no added dispersion term. The values are for supercells with no spin polarisation, and a state with opposite moments on two parts of the defect can be lower. A charged cell has a uniform background, and no correction, which would nearly cancel in a barrier.", "check_against_measurements": "The measured barriers were of guests and vacancies, mostly in silicon, all under 2.1 eV, and none of a halogen. RPA+ and CCSD(T) came no nearer than r²SCAN. The search can miss a lower form or path, which no later method would mend, and a measured barrier can include trapping or be along a harder direction.", "methods": [{"method": "r²SCAN", "program": "dft", "how": "Plane-wave PAW DFT, on the host's r²SCAN lattice, with the supercell fixed and all atoms free. Forms were relaxed from many starts and joined by climbing-image elastic bands, in r²SCAN at 420 eV, in 64 sites with 2×2×2 k-points. The search then went on from its low forms and hops in 216 sites with one mean-value k-point. In all it took 119 relaxations and 88 bands in r²SCAN. r²SCAN's barrier is from single points on the deciding structures, at 520 eV with 2×2×2 k-points. Those runs were made earlier, and aren't among the times below.", "known_error": "It missed 20 measured barriers in covalent semiconductors by 0.11 eV on average (at worst 0.75 too low).", "barrier_eV": 0.88}, {"method": "HSE06", "program": "dft", "how": "r²SCAN's value, plus the change from r²SCAN to HSE06 in self-consistent single points, in 64 sites at 520 eV with 2×2×2 k-points.", "known_error": "It missed 20 measured barriers in covalent semiconductors by 0.14 eV on average (at worst 0.76 too low).", "barrier_eV": 0.88}, {"method": "RPA+ on r²SCAN's orbitals", "program": "dft", "how": "r²SCAN's value, plus the change from r²SCAN to exact exchange with random-phase correlation and a local short-range correction, evaluated once on r²SCAN's orbitals. That is for the whole cell of 64 sites at 500 eV, without the cores' correlation, at the one k-point (½, ½, 0).", "known_error": "It missed 19 measured barriers in covalent semiconductors by 0.11 eV on average (at worst 0.78 too low). Another k-point moved its change by up to 0.24 eV in a test with a small gap, and by 0.03 or less in four others.", "barrier_eV": 0.69, "each_run_with_its_scf": ["20.0 minutes on 32 vCPUs, with 20 GiB", "19.2 minutes on 32 vCPUs, with 20 GiB"]}, {"method": "RPA+ on HSE06's orbitals", "program": "dft", "how": "HSE06's value, plus the change from HSE06 to exact exchange with random-phase correlation and a local short-range correction, evaluated once on HSE06's orbitals. That is for the whole cell of 64 sites at 500 eV, without the cores' correlation, at the one k-point (½, ½, 0).", "known_error": "It missed 20 measured barriers in covalent semiconductors by 0.11 eV on average (at worst 0.77 too low). Other k-points moved its change by up to 0.05 eV in five hops in Si and Ge.", "doubts": ["Some of these results are doubtful; see the notes after them."], "barrier_eV": 0.69, "each_run_with_its_scf": ["26.1 minutes on 32 vCPUs, with 27 GiB", "23.2 minutes on 32 vCPUs, with 27 GiB"], "notes_on_the_results": {"doubts": ["The program warned of gap_may_close, as given below."]}}, {"method": "CCSD(T) embedded in RPA+", "program": "dft", "how": "The value in RPA+ on HSE06's orbitals, plus the change when coupled cluster with singles, doubles and perturbative triples replaces it for 88 electrons on and around 1 Al, 6 P and 4 In, in the same cell and at the same k-point. It keeps about 8 to 11 virtual natural orbitals for each occupied one, with an MP2 correction for more. The rest of the crystal stays in RPA+.", "known_error": "It missed 20 measured barriers in covalent semiconductors by 0.11 eV on average (at worst 0.73 too low). A larger region or more virtual orbitals moved it by up to 0.03 eV in five simple closed-shell hops.", "doubts": ["Some of these results are doubtful; see the notes after them."], "barrier_eV": 0.64, "each_run_with_its_scf_and_rpa": ["129.1 minutes on 60 vCPUs, with 70 GiB", "95.5 minutes on 60 vCPUs, with 94 GiB"], "notes_on_the_results": {"doubts": ["The region's orbitals weren't clearly set apart from the rest in both structures, so the two regions may not be alike.", "The program warned of gap_may_close, as given below."]}}], "warnings_in_those_runs": {"gap_may_close": "In an SCF for embedding: The band gap may be spurious or overestimated because this calculation uses exact exchange with too few k-points.", "correlation_precision": "With these settings, the correlated method runs partly below double precision."}, "structures": {"about": "r²SCAN's places in the smaller cell, in Å, of the atoms near the change, at the minimum and then at the saddle, where like atoms are paired by nearness. The saddle needn't lie beside the minimum, so the arrows needn't show a single hop, and an atom's periodic image may be nearer to the guest than the place that is shown. A star marks CCSD(T)'s region.", "unit_cell_ang": [[5.907, 0.0, 0.0], [0.0, 5.907, 0.0], [0.0, 0.0, 5.907]], "supercell_ang": [[0.0, 0.0, 11.814], [11.814, 0.0, 0.0], [0.0, 11.814, 0.0]], "atoms": ["Al* 0.00 0.00 0.00 → -0.95 2.00 0.96", "P* 1.51 4.47 -1.50 → 1.94 4.89 -1.93", "In* 0.01 3.11 0.00 → 0.54 3.49 -0.54", "P* -1.50 4.46 1.50 → -1.49 4.32 1.49", "P* 1.43 1.42 1.42 → 1.38 1.46 1.49", "P* -1.42 1.43 -1.43 → -1.49 1.46 -1.37", "P* -1.42 -1.42 1.43 → -1.47 -1.48 1.48", "P* 1.42 -1.43 -1.42 → 1.47 -1.50 -1.47", "In* 2.97 2.96 -2.96 → 3.10 2.92 -3.10", "In* 0.01 5.91 -2.99 → -0.02 6.05 -3.10", "In* 2.99 5.91 0.00 → 3.10 6.05 0.03", "In -3.11 0.01 0.00 → -3.04 -0.10 -0.01", "In 0.00 -0.01 -3.11 → 0.01 0.00 -2.91", "In 0.00 0.00 3.11 → 0.02 -0.10 3.05", "In -2.96 2.96 2.96 → -3.04 2.97 3.05", "In 3.12 -0.01 0.00 → 2.91 0.00 -0.01", "In -0.01 -3.12 0.00 → -0.01 -2.97 0.01"]}, "run_times": ["r²SCAN single point, in the DFT code, 2 runs (65 atoms): 26 to 27 s each on 16 vCPUs (AMD EPYC).", "HSE06 single point, in the DFT code, 2 runs (65 atoms): 123 to 155 s each on 16 vCPUs (AMD EPYC).", "RPA+ single point on r²SCAN's orbitals, in the DFT code, 2 runs (65 atoms): 1,152 to 1,200 s each on 32 vCPUs (AMD EPYC).", "RPA+ single point on HSE06's orbitals, in the DFT code, 2 runs (65 atoms): 1,391 to 1,565 s each on 32 vCPUs (AMD EPYC).", "CCSD(T) within RPA+ single point on HSE06's orbitals, in the DFT code, 3 runs (65 atoms): 5,728 to 9,074 s each on 60 vCPUs (Intel Xeon)."]}